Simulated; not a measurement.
{"series": "Adsorption of compounds of Hf on fluorinated rutile TiO₂(110), with 5.2 terminal F and 5.2 bridging F per nm²", "what_changes": "the ligands", "about": "These values are gathered from the members' own records, and the series may have further members that aren't given here. A pair of members is compared in the methods that have both. The methods disagree on it if two put it in opposite orders, each by more than any stated margin, and it's otherwise too close to tell if one is within that margin. Signs are counted likewise. A percentage is null where the mean size is within the margin. Agreement between methods doesn't show that they're right.", "quantities": [{"quantity": "adsorption energy, in eV", "methods_and_checks": ["Plane-wave PAW DFT, with one adsorbate in a periodic slab's cell. A learned potential proposed the poses, r²SCAN+rVV10 relaxed the best, and the other functionals took its lowest structure, which they relaxed again on metals and left as it was elsewhere, so another form may be lower in them. Each value is for the lowest structure found in which the adsorbate stays whole, counted from the clean slab and the free adsorbate, and is negative for binding. A member that reacted in every start, or in effect in its lowest structure, is missing. Reactions weren't searched for and no barrier was calculated, so a member with no remark on a lower product may be only metastable too. Members can also differ in their cell, as each one's coverage shows, and unlike surfaces in their slab's thickness and in how fully they're ended."], "members": [{"member": "HfCl4", "note": "0.9 per nm²; Cl bonded to the surface's Ti at 2.48 Å; counted from a metastable form of the clean slab; its class is unchecked against measurements", "r²SCAN+rVV10": -0.72, "rev-vdW-DF2": -0.42, "RPBE-D3": -0.17, "HSE06-D3": -0.8, "ωB97M-V": -0.7}, {"member": "Hf(NMe2)4", "note": "0.9 per nm²; Hf bonded to the surface's F at 2.08 Å; counted from a metastable form of the clean slab; the search also met a lower product of a reaction, at -4.57 eV in r²SCAN+rVV10; that product may have a partly filled band, so its energy may depend more than usual on the coverage; its class is unchecked against measurements; its own record has a doubt", "r²SCAN+rVV10": -2.85, "rev-vdW-DF2": -2.37, "RPBE-D3": -2.47, "HSE06-D3": -2.17}, {"member": "HfCp(NMe2)3", "note": "0.9 per nm²; Hf bonded to the surface's F at 2.20 Å; counted from a metastable form of the clean slab; the search also met a lower product of a reaction, at -3.20 eV in r²SCAN+rVV10; that product may have a partly filled band, so its energy may depend more than usual on the coverage; its class is unchecked against measurements; its own record has a doubt", "r²SCAN+rVV10": -1.55, "rev-vdW-DF2": -1.22, "RPBE-D3": -1.31, "HSE06-D3": -1.23}], "agreement": {"margin": 0.05, "all methods": {"on_each_member's_sign": {"agree": 3, "disagree": 0}, "on_each_pair's_order": {"agree": 3, "disagree": 0}}, "rev-vdW-DF2 against r²SCAN+rVV10": {"on_each_member's_sign": {"agree": 3, "disagree": 0}, "on_each_pair's_order": {"agree": 3, "disagree": 0}, "mean_difference": 0.37, "mean_absolute_difference_as_percent_of_the_mean_size": 21.7, "mean_absolute_difference_in_changes_between_members_as_percent_of_their_mean_size": 8.5}, "RPBE-D3 against r²SCAN+rVV10": {"on_each_member's_sign": {"agree": 3, "disagree": 0}, "on_each_pair's_order": {"agree": 3, "disagree": 0}, "mean_difference": 0.39, "mean_absolute_difference_as_percent_of_the_mean_size": 22.9, "mean_absolute_difference_in_changes_between_members_as_percent_of_their_mean_size": 14.6}, "HSE06-D3 against r²SCAN+rVV10": {"on_each_member's_sign": {"agree": 3, "disagree": 0}, "on_each_pair's_order": {"agree": 3, "disagree": 0}, "mean_difference": 0.307, "mean_absolute_difference_as_percent_of_the_mean_size": 21.1, "mean_absolute_difference_in_changes_between_members_as_percent_of_their_mean_size": 35.7}}}]}